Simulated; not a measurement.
{"material": "P-3m1 Bi₄GeTe₇(0001) on P6₃/mmc WSe₂(0001)", "family": "junctions of semiconductors and insulators", "design": {"substrate": "WSe2", "film": "Bi4GeTe7", "fit": 1}, "method": "Our DFT code. r²SCAN+rVV10 with PAW at 480 eV and a dipole correction, on two stoichiometric slabs that meet at one interface, in vacuum. A metal's slab is about 12 Å thick, and another's about 18 to 22 Å, or less in the densest crystals. The learned potential PET-MAD, with D3, thins the strained film, relaxes each slab's far face, and searches the placings of a few stored endings. It moves a magnetic metal, and some other magnets, only as a whole, and those thin as a usual metal does. For up to three pairs of endings, DFT then relaxes up to 6 Å on each side of the interface, with the rest of the film rigid, and the same atoms of each slab alone. The values are those of the pair with the highest work of separation less the cost of its two cuts, which is the potential's less what the bare slabs gain in DFT. Band edges are the unstrained bulk crystals' in HSE06, plus spin–orbit shifts from r²SCAN in VASP where an element is as heavy as Cu (in a magnet, only with Se, Br, Te or I). They are lined up by the atoms' potentials in each slab's middle, and followed to the interface along any field there. Where a metal's carriers enter r²SCAN's own bands, they are read just behind the relaxed atoms. The crystals were relaxed once beforehand in VASP's r²SCAN+rVV10, and PET-MAD ranked their faces.", "check_against_measurements": {"summary": "The valence offsets were compared with published measurements on 103 pairs, whatever face was measured, and the conduction offsets on 40, many of them derived from measured gaps. They were 0.91 and 0.93 eV off (root mean square). Half of the valence offsets were within 0.38 eV, but 19 missed by over 1 eV, and the worst by 3.9 eV. Sorted afterwards, those with a face that is said to be made neutral by a partly filled plane, or with a warning of a field, did no better than predicting no change, and those with a gap of over 6 eV were about 1.2 eV off. The work and the dipole are unchecked. About a fifth of the library was added after this comparison: most of its magnets, ordered alloys and semimetals, every crystal of over 24 atoms, and those with Pr, Nd or a noble gas.", "properties": {"valence offset": {"bar": "missed, with a mean error in a change of 0.92 eV, against a bar of 0.35 and 1.76 for predicting no change", "least_change_taken_as_resolved": "0.95 eV"}, "conduction offset": {"bar": "missed, with a mean error in a change of 0.70 eV, against a bar of 0.35 and 1.42 for predicting no change", "least_change_taken_as_resolved": "0.95 eV"}}}, "no_result": "The band edges of bulk Bi₄GeTe₇ couldn't be calculated, so no DFT was run on the interface. The electrons did not reach self-consistency.", "run_times": ["structure search with the learned potential PET-MAD and D3 (132 atoms): 171 s on 16 vCPUs (AMD EPYC).", "r²SCAN+rVV10 potentials and edges of a bulk crystal in our DFT code, 2 runs (6 to 12 atoms): 6 to 7 s each on 16 vCPUs (AMD EPYC).", "HSE06 band edges of a bulk crystal in our DFT code, 2 runs (6 to 12 atoms): 15 to 29 s each on 16 vCPUs (AMD EPYC)."]}